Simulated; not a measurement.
{"material": "I4/mmm NbPd₃(101) on P2/c NiWO₄(120)", "family": "metals on semiconductors and insulators", "design": {"substrate": "NiWO4", "film": "NbPd3", "fit": 1}, "method": "One abrupt interface between two stoichiometric slabs in vacuum, at 0 K, with the film strained to the substrate. Indices are on the axes of each space group's standard setting. Each crystal was relaxed beforehand in r²SCAN+rVV10 in VASP. The learned potential PET-MAD ranked its faces and endings, and with D3 chose the arrangement, and but for magnetic metals and some other magnets set the film's thinning and inner displacements and each slab's far face, which DFT holds as they are. r²SCAN+rVV10 in our DFT code (PAW, 480 eV, dipole correction) relaxed up to 6 Å on each side of the interface, and the same atoms of each slab alone, for up to three pairs of endings. The values are those of the pair with the highest work of separation less the cost of its two cuts, which is the potential's less what the bare slabs gain in DFT. Band edges are those of the unstrained bulk crystals in HSE06, plus any spin–orbit shift from r²SCAN in VASP, lined up by the atoms' potentials in each slab's middle, and followed to the interface along any field there.", "check_against_measurements": {"summary": "The barriers were compared with published measurements on 249 pairs, whatever face was measured and with a pair's two barriers related by its measured gap, and were 0.45 eV off for electrons and 0.53 for holes (root mean square), with the largest misses on wide gaps. Their differences between two substrates under one metal beat predicting none, though for electrons only narrowly without the gaps of over 5 eV, but those between two metals on one substrate didn't: they were 0.44 eV off against 0.38, though 70% of those measured at 0.2 eV or more had the right sign. The works were compared with those of 62 pairs, mostly from liquid drops on ceramics or glass and then raised by 28% (the median by which the solid metals' calculated surface energies exceed their liquids' measured surface tensions), and were 0.76 J/m² too high on average, most of all on nitrides, SiC and diamond, and their differences were worse than predicting none (1.04 against 0.54 J/m²). The dipole is unchecked. Where two metals' barriers were calculated to differ by 0.65 eV or more, the measured difference was typically a third of that, so a ranking of metals is the calculation's, and may not hold in real contacts. The 25 electron barriers that were calculated at 0.6 eV or less, with 1.5 eV or more for holes, were 0.5 eV too low on average. About a fifth of the library was added after this comparison: most of its magnets, ordered alloys and semimetals, every crystal of over 24 atoms, and those with Pr, Nd or a noble gas. Eleven electron barriers with those metals, seven of them Cr's, were then 0.77 eV off, or 0.43 without Cr on BN, which was 2.2 eV too low. Three more were stopped unfinished.", "properties": {"electron barrier": {"bar": "missed, with an error in a change of substrate of 0.63 eV, against a bar of 0.40 and 1.31 for predicting no change", "least_change_taken_as_resolved": "0.65 eV"}, "hole barrier": {"bar": "missed, with an error in a change of substrate of 0.80 eV, against a bar of 0.40 and 1.71 for predicting no change", "least_change_taken_as_resolved": "0.8 eV"}}, "failed": {"a barrier's change between two metals on one substrate": "an error of 0.44 eV, against a bar of 0.40 and 0.38 for predicting no change", "work of separation": "an error in a change of 1.04 J/m², against a bar of 0.45 and 0.54 for predicting no change"}}, "known_limit": "Against measurements of liquid metals on crystals with a gap, this method's works of separation did worse than predicting no change. They are those of ideal, clean faces, and can be many times the measured ones, above all on diamond, SiC and nitrides.", "warnings": ["HSE06 can miss a magnet's gap by over 1 eV. It makes those of iron(III)'s and chromium(III)'s oxides too wide, and those of manganese(II)'s compounds too narrow.", "Nothing tests how far the two crystals would react in time, or whether this interface could be grown. Other faces, endings or oxygen contents can give very different values."], "caution": "Some of these results are doubtful; see the notes after them.", "substrate": {"formula": "NiWO4", "space_group": "P2/c", "lattice_lengths_A": [4.557, 5.634, 4.89], "face": "(120)", "cells_in_the_ending": 1, "outer_planes_before_relaxing": "Ni, O₂ at 0.4 Å, WO at 1.4 Å, O₃ at 1.7 Å (the cut goes through a plane of O₄, and leaves it partly filled, with O₂)", "on_the_relaxed_bare_face": "each element's outermost atom lies at a depth of 0.0 Å for O, 0.6 Å for Ni and 1.3 Å for W", "hse06_gap_eV": 3.89, "r2scan_rvv10_gap_without_spin_orbit_coupling_eV": 2.11, "spin_orbit_coupling_included": false, "bare_ionisation_energy_eV": 8.2, "bare_electron_affinity_eV": 4.31}, "film": {"formula": "NbPd3", "space_group": "I4/mmm", "lattice_lengths_A": [3.896, 3.896, 7.995], "face": "(101)", "cells_in_the_ending": 1, "outer_planes_before_relaxing": "Nb, Pd at 0.9 Å, Pd at 1.8 Å, Pd at 2.6 Å", "on_the_relaxed_bare_face": "each element's outermost atom lies at a depth of 0.0 Å for Nb and 0.5 Å for Pd", "note": "The lattice lengths are the unstrained crystal's, and the bare levels the strained film's.", "bare_work_function_eV": 3.58}, "fit": "3 cells of NbPd₃(101) on 1 of NiWO₄(120), with [1-1-1] along [001], in 52.4 Å² and 144 atoms; the film is strained by +1.1% and −0.3% in the plane and −0.2% along its normal", "values": {"electron_barrier_eV": 0.79, "hole_barrier_eV": 3.1, "work_of_separation_J_per_m2": 2.29, "shortest_distance_across_A": 1.88, "interface_dipole_eV": -1.52}, "standard_errors": {}, "definitions": {"electron_barrier_eV": "The substrate's conduction edge less the Fermi level.", "hole_barrier_eV": "The Fermi level less the substrate's valence edge.", "work_of_separation_J_per_m2": "The energy to part the interface into two relaxed slabs, with the film still strained.", "shortest_distance_across_A": "The shortest distance between an atom of the substrate and one of the film.", "interface_dipole_eV": "How far joining raises the film's levels against the substrate's, from where a common vacuum level puts them."}, "search": ["the learned potential PET-MAD, with D3's dispersion, relaxed 48 placings of 3 pairs of endings, and has a work of separation of 2.05 J/m² for this one", "NiWO₄ ends, before relaxing and in one cell of its face, in Ni, O₂ at 0.4 Å, WO at 1.4 Å, O₃ at 1.7 Å (the cut goes through a plane of O₄, and leaves it partly filled, with O₂)", "NbPd₃ ends, before relaxing and in one cell of its face, in Nb, Pd at 0.9 Å, Pd at 1.8 Å, Pd at 2.6 Å", "the potential has no spin, and was given Mg in place of Ni"], "other_endings": ["in the same DFT with NbPd₃ ending in Pd, Nb at 0.9 Å, Pd at 1.8 Å, Pd at 2.6 Å, which ranks 0.17 J/m² behind: electron barrier 0.80 eV, hole barrier 3.09 eV, dipole −0.53 eV and work of separation 1.91 J/m², with a bare work function of 4.58 eV for NbPd₃ and Nb–O nearest across (its joined cell's furthest atom, of O, moved 0.61 Å; less sure, for the start of a reaction or of mixing and moments that reversed or collapsed)", "in the same DFT with NbPd₃ ending in Pd, Pd at 0.9 Å, Nb at 1.8 Å, Pd at 2.6 Å, which ranks 1.08 J/m² behind: electron barrier 1.18 eV, hole barrier 2.70 eV, dipole −0.86 eV and work of separation 1.01 J/m², with a bare work function of 4.63 eV for NbPd₃ and Pd–O nearest across (its joined cell's furthest atom, of O, moved 0.81 Å)"], "bonding": "shortest distance across 1.88 Å (Nb–O, the film's atom first); contacts within 1.17 times their covalent radii and 0.7 Å of both atoms' shortest: Nb–O 7.6 per nm² at 1.88–1.93 Å, Pd–O 1.9 per nm² at 2.36 Å, Pd–Ni 1.9 per nm² at 2.75 Å, Pd–W 3.8 per nm² at 2.79–3.32 Å", "magnetism": ["bulk NiWO₄ is antiferromagnetic, with 1.6 µB on Ni, which came lowest from 7 collinear starts in VASP's r²SCAN before it was relaxed, by 11 meV for each magnetic atom; longer and non-collinear orders weren't tried, and the real crystal's may differ", "in our DFT code's spheres, which differ from VASP's, its magnetic atoms nearest the interface have 1.1 µB on Ni, against 1.6 µB on Ni at the bare face; inside the slab they have 1.6 µB on Ni", "NiWO₄'s cells are counted as magnetic ones, and its slab's moments needn't cancel", "NiWO₄'s edges leave out spin–orbit coupling", "with spins started as in the bulk, the joined cell has −1.2 µB, and its parts 0.0"], "moments_of_the_structures_atoms_bohr_magnetons": [-1.58, -0.03, -0.05, -0.01, -0.03, 0.03, 0.02, -0.04, 0.0, 1.65, 0.02, -0.1, 0.02, -0.07, -1.64, 0.0, 0.02, -0.05, -0.07, 0.03, -0.0, -1.64, -0.05, 0.02, -0.03, 0.04, 1.63, -0.0, -0.02, 0.06, 0.05, -0.02, -0.0, 1.63, 0.06, -0.02, 0.02, -0.06, -1.62, -0.0, 0.02, -0.05, -0.05, 0.02, -0.0, -1.62, -0.05, 0.02, -0.02, 0.05, 1.62, 0.0, -0.02, 0.05, 0.05, -0.02, -0.0, 1.62, 0.06, -0.02, 0.02, -0.06, -1.63, -0.01, 0.03, -0.05, -0.06, 0.02, 0.0, -1.62, -0.05, 0.02, -0.02, 0.05, 1.53, 0.01, -0.02, 0.06, 0.05, -0.02, -0.01, 1.39, 0.03, -0.03, 0.01, -0.02, -1.48, -0.0, 0.0, -0.01, -0.03, 0.02, -0.02, 0.02, 0.02, 1.07, -0.0, -0.0, -0.0, -0.0, -0.0, -0.0, 0.0, 0.0, -0.0, -0.0, 0.0, 0.0, 0.0, 0.0, -0.0, -0.03, 0.0, -0.0, -0.0, -0.0, 0.0, 0.0, 0.0, -0.0, 0.0, 0.0, 0.0, -0.0, 0.0, -0.0, -0.0, 0.01, 0.0, 0.0, 0.0, -0.0, 0.0, 0.0, 0.0, -0.0, -0.0, 0.0, -0.0, 0.0, -0.0, -0.01, -0.01, -0.01], "structure": {"cell_A": [[4.89, 0.0, 0.0], [-0.04, 10.714, 0.0], [0.0, 0.0, 48.0]], "symbols": "Ni O O W O O O O W Ni O O O O Ni W O O O O W Ni O O O O Ni W O O O O W Ni O O O O Ni W O O O O W Ni O O O O Ni W O O O O W Ni O O O O Ni W O O O O W Ni O O O O Ni W O O O O W Ni O O O O Ni W O O O O W O O Ni Pd Pd Pd Nb Pd Pd Pd Nb Pd Pd Pd Nb Pd Pd Pd Nb Pd Pd Pd Nb Pd Pd Pd Nb Pd Pd Pd Nb Pd Pd Pd Nb Pd Pd Pd Nb Pd Pd Pd Nb Pd Pd Pd Nb Pd Pd Pd Nb", "substrate_atoms": 96, "positions_from_the_learned_potential_A": [[0.63, 6.97, 7.55], [4.35, 8.46, 7.1], [0.71, 5.12, 6.98], [1.45, 4.07, 8.23], [3.06, 4.76, 8.4], [1.53, 2.33, 7.94], [2.76, 10.48, 8.25], [2.13, 7.77, 8.54], [3.61, 9.0, 8.63], [1.27, 0.72, 9.19], [4.43, 1.65, 9.67], [4.68, 7.12, 9.45], [0.29, 9.59, 9.51], [0.57, 4.39, 9.77], [3.75, 5.43, 10.14], [1.25, 7.89, 10.48], [2.78, 8.95, 10.61], [2.01, 6.32, 10.88], [2.96, 3.68, 10.91], [2.14, 1.02, 11.03], [3.71, 2.07, 11.21], [1.26, 4.47, 11.73], [4.43, 5.59, 12.1], [4.61, 0.38, 12.1], [0.37, 2.72, 12.13], [0.45, 8.31, 12.02], [3.64, 9.37, 12.48], [1.25, 1.06, 12.99], [2.82, 2.13, 13.19], [1.98, 10.17, 13.33], [2.91, 7.6, 13.33], [2.11, 4.93, 13.48], [3.68, 6.0, 13.67], [1.22, 8.42, 14.08], [4.42, 9.46, 14.48], [4.56, 4.28, 14.52], [0.35, 6.65, 14.54], [0.49, 1.48, 14.57], [3.69, 2.51, 14.98], [1.23, 4.93, 15.39], [2.8, 6.01, 15.58], [2.0, 3.34, 15.72], [2.93, 0.76, 15.73], [2.09, 8.8, 15.87], [3.66, 9.88, 16.06], [1.24, 1.58, 16.48], [4.44, 2.62, 16.88], [4.54, 8.16, 16.91], [0.33, 10.53, 16.94], [0.47, 5.35, 16.97], [3.67, 6.39, 17.37], [1.21, 8.81, 17.79], [2.78, 9.88, 17.98], [1.98, 7.21, 18.12], [2.91, 4.64, 18.13], [2.11, 1.96, 18.27], [3.68, 3.04, 18.46], [1.22, 5.46, 18.87], [4.42, 6.5, 19.28], [4.56, 1.32, 19.31], [0.35, 3.69, 19.33], [0.45, 9.23, 19.37], [3.65, 10.26, 19.77], [1.23, 1.97, 20.18], [2.8, 3.05, 20.37], [2.0, 0.37, 20.52], [2.89, 8.51, 20.52], [2.09, 5.84, 20.66], [3.66, 6.91, 20.83], [1.19, 9.3, 21.27], [4.41, 10.43, 21.78], [4.57, 5.21, 21.75], [0.31, 7.57, 21.73], [0.52, 2.41, 21.81], [3.66, 3.48, 22.02], [1.24, 5.87, 22.61], [2.79, 6.95, 22.81], [2.08, 4.3, 23.0], [2.99, 1.76, 23.06], [2.03, 9.77, 23.12], [3.67, 0.1, 23.32], [1.28, 2.57, 23.76], [0.5, 3.84, 25.1], [4.49, 9.08, 24.17], [0.21, 0.83, 24.37], [0.49, 6.33, 24.13], [3.66, 7.14, 24.63], [1.23, 9.6, 24.96], [2.67, 0.15, 25.22], [2.07, 8.15, 25.44], [3.79, 5.81, 26.31], [3.11, 2.84, 26.53], [4.74, 3.97, 26.74], [0.53, 2.07, 27.06], [0.3, 10.02, 26.57], [4.04, 0.98, 26.28], [4.17, 8.15, 41.02], [1.71, 9.22, 40.27], [2.53, 6.72, 39.39], [0.13, 7.78, 38.65], [2.6, 8.84, 37.65], [3.43, 6.33, 36.81], [1.01, 7.39, 35.96], [3.47, 8.46, 35.09], [1.03, 9.52, 34.21], [1.88, 7.01, 33.36], [4.35, 8.06, 32.48], [1.92, 9.12, 31.63], [2.74, 6.61, 30.78], [0.35, 7.59, 29.82], [2.83, 8.73, 29.0], [0.46, 9.72, 28.48], [2.55, 4.58, 41.02], [0.09, 5.65, 40.27], [0.92, 3.15, 39.39], [3.4, 4.21, 38.65], [0.99, 5.27, 37.65], [1.81, 2.76, 36.81], [4.28, 3.82, 35.96], [1.85, 4.89, 35.09], [4.31, 5.95, 34.21], [0.27, 3.44, 33.35], [2.75, 4.5, 32.46], [0.31, 5.53, 31.6], [1.18, 3.1, 30.75], [3.67, 4.17, 29.73], [1.2, 5.24, 28.78], [3.55, 6.27, 28.12], [0.93, 1.01, 41.02], [3.36, 2.08, 40.27], [4.15, 10.3, 39.39], [1.78, 0.63, 38.65], [4.26, 1.69, 37.65], [0.16, 9.91, 36.81], [2.66, 0.25, 35.96], [0.23, 1.32, 35.09], [2.69, 2.38, 34.21], [3.49, 10.59, 33.37], [1.13, 0.94, 32.46], [3.59, 2.02, 31.61], [4.36, 10.19, 30.83], [2.04, 0.57, 29.77], [4.45, 1.6, 29.14], [1.96, 2.8, 28.11]], "relaxed_positions_A": [[0.63, 6.97, 7.55], [4.35, 8.46, 7.1], [0.71, 5.12, 6.98], [1.45, 4.07, 8.23], [3.06, 4.76, 8.4], [1.53, 2.33, 7.94], [2.76, 10.48, 8.25], [2.13, 7.77, 8.54], [3.61, 9.0, 8.63], [1.27, 0.72, 9.19], [4.43, 1.65, 9.67], [4.68, 7.12, 9.45], [0.29, 9.59, 9.51], [0.57, 4.39, 9.77], [3.75, 5.43, 10.14], [1.25, 7.89, 10.48], [2.78, 8.95, 10.61], [2.01, 6.32, 10.88], [2.96, 3.68, 10.91], [2.14, 1.02, 11.03], [3.71, 2.07, 11.21], [1.26, 4.47, 11.73], [4.43, 5.59, 12.1], [4.61, 0.38, 12.1], [0.37, 2.72, 12.13], [0.45, 8.31, 12.02], [3.64, 9.37, 12.48], [1.25, 1.06, 12.99], [2.82, 2.13, 13.19], [1.98, 10.17, 13.33], [2.91, 7.6, 13.33], [2.11, 4.93, 13.48], [3.68, 6.0, 13.67], [1.22, 8.42, 14.08], [4.42, 9.46, 14.48], [4.56, 4.28, 14.52], [0.35, 6.65, 14.54], [0.49, 1.48, 14.57], [3.69, 2.51, 14.98], [1.23, 4.93, 15.39], [2.8, 6.01, 15.58], [2.0, 3.34, 15.72], [2.93, 0.76, 15.73], [2.09, 8.8, 15.87], [3.66, 9.88, 16.06], [1.24, 1.58, 16.48], [4.44, 2.62, 16.88], [4.54, 8.16, 16.91], [0.33, 10.53, 16.94], [0.47, 5.35, 16.97], [3.67, 6.39, 17.37], [1.21, 8.81, 17.79], [2.78, 9.88, 17.98], [1.98, 7.21, 18.12], [2.91, 4.64, 18.13], [2.11, 1.96, 18.27], [3.68, 3.04, 18.46], [1.22, 5.46, 18.87], [4.42, 6.5, 19.28], [4.56, 1.32, 19.31], [0.35, 3.69, 19.33], [0.45, 9.23, 19.37], [3.65, 10.26, 19.77], [1.23, 1.97, 20.18], [2.8, 3.05, 20.37], [2.0, 0.37, 20.52], [2.89, 8.51, 20.52], [2.09, 5.84, 20.66], [3.66, 6.91, 20.86], [1.2, 9.34, 21.26], [4.4, 10.4, 21.72], [4.56, 5.2, 21.7], [0.34, 7.57, 21.72], [0.48, 2.42, 21.77], [3.68, 3.47, 22.09], [1.24, 5.87, 22.61], [2.79, 6.94, 22.8], [2.08, 4.29, 22.95], [2.96, 1.77, 22.97], [2.06, 9.75, 23.07], [3.71, 0.17, 23.3], [1.21, 2.61, 23.64], [0.64, 3.81, 25.08], [4.55, 9.05, 24.12], [0.32, 0.81, 24.19], [0.41, 6.28, 24.1], [3.7, 7.19, 24.64], [1.28, 9.58, 24.88], [2.77, 0.1, 25.17], [2.1, 8.1, 25.34], [3.75, 5.7, 26.29], [3.15, 2.84, 26.52], [4.78, 3.91, 26.65], [0.5, 2.04, 27.03], [0.39, 10.05, 26.5], [3.93, 0.89, 26.52], [4.15, 8.13, 40.99], [1.69, 9.2, 40.25], [2.51, 6.7, 39.36], [0.11, 7.76, 38.63], [2.58, 8.82, 37.63], [3.41, 6.32, 36.79], [0.99, 7.38, 35.94], [3.45, 8.44, 35.07], [1.01, 9.51, 34.19], [1.85, 7.0, 33.34], [4.31, 8.04, 32.46], [1.86, 9.1, 31.59], [2.69, 6.61, 30.73], [0.31, 7.59, 29.72], [2.79, 8.73, 28.97], [0.36, 9.76, 28.41], [2.53, 4.56, 40.99], [0.07, 5.63, 40.25], [0.9, 3.13, 39.36], [3.38, 4.19, 38.63], [0.97, 5.25, 37.63], [1.79, 2.74, 36.79], [4.26, 3.8, 35.94], [1.83, 4.87, 35.07], [4.29, 5.93, 34.19], [0.25, 3.43, 33.33], [2.72, 4.5, 32.44], [0.27, 5.54, 31.58], [1.15, 3.08, 30.72], [3.63, 4.19, 29.75], [1.14, 5.17, 28.81], [3.41, 6.27, 28.06], [0.92, 0.99, 40.99], [3.34, 2.06, 40.25], [4.13, 10.28, 39.36], [1.76, 0.62, 38.63], [4.24, 1.67, 37.63], [0.14, 9.89, 36.79], [2.64, 0.23, 35.94], [0.21, 1.3, 35.07], [2.67, 2.36, 34.19], [3.46, 10.57, 33.36], [1.09, 0.92, 32.44], [3.55, 2.02, 31.59], [4.31, 10.17, 30.81], [2.0, 0.54, 29.75], [4.41, 1.59, 29.13], [1.98, 2.74, 28.05]], "largest_force_eV_per_A": 0.078}, "notes_on_the_results": {"warnings": ["NiWO₄'s bare levels, and so the dipole, are those of its partly filled plane, and may be far from a real surface's. So may the line-up, where the crystals hardly bond.", "The joined cell has rearranged, moving an atom of O in NiWO₄ by 1.5 Å, and another search could end elsewhere."]}, "run_times": ["structure search with the learned potential PET-MAD and D3 (144 atoms): 427 s on 16 vCPUs (AMD EPYC).", "r²SCAN+rVV10 potentials and edges of a bulk crystal in our DFT code (24 atoms): 18 s on 16 vCPUs (AMD EPYC).", "HSE06 band edges of a bulk crystal in our DFT code (24 atoms): 15 s on 60 vCPUs (AMD EPYC).", "r²SCAN+rVV10 relaxation of a slab in our DFT code, 7 runs (48 to 144 atoms): 74 to 3,917 s each on 16 vCPUs (AMD EPYC, Intel Xeon).", "r²SCAN+rVV10 single point of a slab in our DFT code, 3 runs (144 atoms): 1,096 to 1,325 s each on 60 vCPUs (Intel Xeon).", "r²SCAN+rVV10 single point of a slab in our DFT code, 4 runs (48 to 96 atoms): 70 to 881 s each on 16 vCPUs (Intel Xeon).", "r²SCAN+rVV10 relaxation of a slab in our DFT code (144 atoms): 6,237 s on 16 vCPUs (Intel Xeon)."]}